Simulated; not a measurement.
{"material": "Pnma Ca₂Ge(011) on R-3c LaAlO₃(11-20)", "family": "junctions of semiconductors and insulators", "design": {"substrate": "LaAlO3", "film": "Ca2Ge", "fit": 1}, "method": "One abrupt interface between two stoichiometric slabs in vacuum, at 0 K, with the film strained to the substrate. Each crystal was relaxed beforehand in r²SCAN+rVV10 in VASP. The learned potential PET-MAD ranked its faces and endings, and with D3 chose the arrangement, and but for a ferromagnet set the film's thinning and inner displacements and each slab's far face, which DFT holds as they are. r²SCAN+rVV10 in our DFT code (PAW, 480 eV, dipole correction) relaxed up to 6 Å on each side of the interface, and the same atoms of each slab alone, for up to three pairs of endings. The values are those of the pair with the highest work of separation less what its two cuts cost in the potential. Band edges are those of the unstrained bulk crystals in HSE06, plus any spin–orbit shift from r²SCAN in VASP, lined up by the atoms' potentials in each slab's middle, and followed to the interface along any field there.", "check_against_measurements": {"summary": "The valence offsets were compared with published measurements on 103 pairs, whatever face was measured, and the conduction offsets on 40, many of them derived from measured gaps. They were 0.91 and 0.93 eV off (root mean square). Half of the valence offsets were within 0.38 eV, but 19 missed by over 1 eV, and the worst by 3.9 eV. Sorted afterwards, those with a face that is said to be made neutral by a partly filled plane, or with a warning of a field, did no better than predicting no change, and those with a gap of over 6 eV were about 1.2 eV off. The work and the dipole are unchecked. About a fifth of the library was added after this comparison: most of its magnets, ordered alloys and semimetals, every crystal of over 24 atoms, and those with Pr, Nd or a noble gas.", "properties": {"valence offset": {"bar": "missed, with a mean error in a change of 0.92 eV, against a bar of 0.35 and 1.76 for predicting no change", "least_change_taken_as_resolved": "0.95 eV"}, "conduction offset": {"bar": "missed, with a mean error in a change of 0.70 eV, against a bar of 0.35 and 1.42 for predicting no change", "least_change_taken_as_resolved": "0.95 eV"}}}, "warnings": ["Nothing tests whether the two crystals would react, or whether this interface could be grown. Other faces, endings or oxygen contents can give very different values."], "caution": "Some of these results are doubtful; see the notes after them.", "substrate": {"formula": "LaAlO3", "space_group": "R-3c", "lattice_lengths_A": [5.35, 5.35, 13.066], "face": "(11-20)", "cells_in_the_ending": 1, "outer_planes_before_relaxing": "O₂, La₂Al₂O at 1.2 Å, O at 1.4 Å, O₄ at 2.6 Å", "hse06_gap_eV": 5.24, "spin_orbit_coupling_included": true, "bare_ionisation_energy_eV": 7.54, "bare_electron_affinity_eV": 2.3}, "film": {"formula": "Ca2Ge", "space_group": "Pnma", "lattice_lengths_A": [7.615, 4.823, 8.999], "face": "(011)", "cells_in_the_ending": 1, "outer_planes_before_relaxing": "Ca₂, Ca₂Ge₂ at 1.1 Å, Ca₂Ge₂ at 2.5 Å", "hse06_gap_eV": 0.69, "spin_orbit_coupling_included": true, "bare_ionisation_energy_eV": 2.59, "bare_electron_affinity_eV": 1.89}, "fit": "1 cell of Ca₂Ge(011) on 2 of LaAlO₃(11-20), with [100] along [2-201], in 80.7 Å² and 212 atoms; the film is strained by +4.6% and −0.8% in the plane and −1.2% along its normal", "values": {"valence_offset_eV": 4.43, "conduction_offset_eV": -0.12, "work_of_separation_J_per_m2": 1.27, "shortest_distance_across_A": 2.2, "interface_dipole_eV": -0.52, "alignment": "between types I and II, as the two conduction edges are nearly level"}, "standard_errors": {}, "definitions": {"valence_offset_eV": "The film's valence edge less the substrate's.", "conduction_offset_eV": "The film's conduction edge less the substrate's.", "work_of_separation_J_per_m2": "The energy to part the interface into two relaxed slabs, with the film still strained.", "shortest_distance_across_A": "The shortest distance between an atom of the substrate and one of the film.", "interface_dipole_eV": "How far joining raises the film's levels against the substrate's, from where a common vacuum level puts them."}, "search": ["the learned potential PET-MAD, with D3's dispersion, relaxed 32 placings of 3 pairs of endings, and has a work of separation of 1.43 J/m² for this one", "LaAlO₃ ends, before relaxing and in one cell of its face, in O₂, La₂Al₂O at 1.2 Å, O at 1.4 Å, O₄ at 2.6 Å", "Ca₂Ge ends, before relaxing and in one cell of its face, in Ca₂, Ca₂Ge₂ at 1.1 Å, Ca₂Ge₂ at 2.5 Å"], "other_endings": ["in the same DFT with LaAlO₃ ending in O₂, La₂Al₂O at 1.4 Å, O at 1.6 Å, O₄ at 2.8 Å, which ranks 0.10 J/m² behind: valence offset +4.47 eV, conduction offset −0.08 eV, dipole −0.58 eV and work of separation 1.28 J/m²", "in the same DFT with LaAlO₃ ending in O₂, La₂Al₂O at 1.4 Å, O at 1.6 Å, O₄ at 2.8 Å, which ranks 0.33 J/m² behind: valence offset +4.60 eV, conduction offset +0.05 eV, dipole −0.25 eV and work of separation 1.10 J/m²"], "bonding": "shortest distance across 2.20 Å (Ca–O, the film's atom first); contacts within 1.17 times their covalent radii and 0.7 Å of both atoms' shortest: Ca–O 7.4 per nm² at 2.20–2.57 Å, Ge–La 1.2 per nm² at 3.73 Å", "structure": {"cell_A": [[-0.02, 7.558, 0.0], [-10.679, 0.0, 0.0], [0.0, 0.0, 57.6]], "symbols": "O O O La La Al Al O O O O O O La La Al Al O O O O O O La La Al Al O O O O O O La La Al Al O O O O O O La La Al Al O O O O O O La La Al Al O O O O O O La La Al Al O O O O O O La La Al Al O O O O O O La La Al Al O O O O O O La La Al Al O O O O O O La La Al Al O O O O O O La La Al Al O O O O O O La La Al Al O O O O O O La La Al Al O O O Ca Ca Ca Ca Ge Ge Ge Ge Ca Ca Ca Ca Ca Ca Ca Ca Ge Ge Ge Ge Ca Ca Ca Ca Ca Ca Ca Ca Ge Ge Ge Ge Ca Ca Ca Ca Ca Ca Ca Ca Ge Ge Ge Ge Ca Ca Ca Ca Ca Ca Ca Ca Ge Ge Ge Ge Ca Ca Ca Ca Ca Ca Ca Ca Ge Ge Ge Ge Ca Ca Ca Ca", "substrate_atoms": 140, "positions_from_the_learned_potential_A": [[-3.68, 3.76, 7.03], [-1.68, 0.02, 7.04], [-10.69, 5.67, 7.94], [-2.69, 5.67, 7.96], [-2.68, 1.89, 8.0], [-0.23, 7.54, 8.13], [-10.48, 3.8, 8.13], [-10.68, 1.89, 8.06], [-1.45, 3.82, 9.14], [-3.92, 7.51, 9.15], [-1.21, 7.5, 9.64], [-4.16, 3.83, 9.64], [-2.67, 1.89, 10.62], [-10.68, 1.89, 10.73], [-10.69, 5.67, 10.75], [-2.68, 3.77, 10.72], [-2.67, 0.01, 10.72], [-2.69, 5.67, 10.81], [-4.12, 0.08, 11.94], [-1.23, 3.7, 11.94], [-3.88, 3.69, 12.21], [-1.47, 0.09, 12.21], [-0.02, 5.67, 13.25], [-2.68, 5.67, 13.4], [-2.67, 1.89, 13.4], [-0.02, 7.56, 13.4], [-0.01, 3.78, 13.4], [-0.01, 1.89, 13.55], [-1.42, 3.89, 14.66], [-3.95, 7.45, 14.66], [-1.28, 7.45, 14.81], [-4.09, 3.89, 14.81], [-2.67, 1.89, 15.93], [-0.01, 1.89, 16.08], [-0.02, 5.67, 16.08], [-2.68, 3.78, 16.08], [-2.69, 7.56, 16.08], [-2.68, 5.67, 16.23], [-4.08, 0.11, 17.34], [-1.27, 3.67, 17.34], [-3.94, 3.67, 17.49], [-1.41, 0.11, 17.49], [-0.02, 5.67, 18.6], [-2.68, 5.67, 18.75], [-2.67, 1.89, 18.75], [-0.02, 7.56, 18.75], [-0.01, 3.78, 18.75], [-0.01, 1.89, 18.9], [-1.45, 3.87, 19.98], [-3.92, 7.48, 20.0], [-1.25, 7.47, 20.24], [-4.12, 3.84, 20.24], [-2.63, 1.89, 21.36], [-0.02, 1.87, 21.37], [-10.69, 5.67, 21.39], [-2.66, 3.77, 21.43], [-2.68, 0.0, 21.46], [-2.73, 5.66, 21.58], [-4.14, 0.11, 22.57], [-1.17, 3.79, 22.54], [-3.85, 3.65, 23.07], [-1.51, 7.56, 23.08], [-0.03, 5.72, 24.29], [-2.75, 5.61, 24.11], [-2.66, 1.91, 24.38], [-5.18, 0.01, 24.02], [-0.12, 3.74, 24.01], [-5.37, 1.84, 24.38], [-1.49, 3.79, 25.15], [-3.79, 7.49, 25.22], [-9.02, 3.76, 7.03], [-7.02, 0.02, 7.04], [-5.35, 5.67, 7.94], [-8.03, 5.67, 7.96], [-8.02, 1.89, 8.0], [-5.57, 7.54, 8.13], [-5.14, 3.8, 8.13], [-5.34, 1.89, 8.06], [-6.79, 3.82, 9.14], [-9.26, 7.51, 9.15], [-6.55, 7.5, 9.64], [-9.5, 3.83, 9.64], [-8.01, 1.89, 10.62], [-5.34, 1.89, 10.73], [-5.35, 5.67, 10.75], [-8.02, 3.77, 10.72], [-8.01, 0.01, 10.72], [-8.03, 5.67, 10.81], [-9.46, 0.08, 11.94], [-6.57, 3.7, 11.94], [-9.22, 3.69, 12.21], [-6.81, 0.09, 12.21], [-5.35, 5.67, 13.25], [-8.02, 5.67, 13.4], [-8.01, 1.89, 13.4], [-5.36, 7.56, 13.4], [-5.35, 3.78, 13.4], [-5.34, 1.89, 13.55], [-6.76, 3.89, 14.66], [-9.29, 7.45, 14.66], [-6.62, 7.45, 14.81], [-9.43, 3.89, 14.81], [-8.01, 1.89, 15.93], [-5.34, 1.89, 16.08], [-5.35, 5.67, 16.08], [-8.02, 3.78, 16.08], [-8.03, 7.56, 16.08], [-8.02, 5.67, 16.23], [-9.42, 0.11, 17.34], [-6.61, 3.67, 17.34], [-9.28, 3.67, 17.49], [-6.75, 0.11, 17.49], [-5.35, 5.67, 18.6], [-8.02, 5.67, 18.75], [-8.01, 1.89, 18.75], [-5.36, 7.56, 18.75], [-5.35, 3.78, 18.75], [-5.34, 1.89, 18.9], [-6.8, 3.85, 19.98], [-9.26, 7.47, 19.99], [-6.59, 7.51, 20.24], [-9.46, 3.86, 20.24], [-8.06, 1.89, 21.43], [-5.34, 1.89, 21.36], [-5.37, 5.69, 21.38], [-7.99, 3.8, 21.43], [-8.04, 7.54, 21.46], [-7.98, 5.66, 21.55], [-9.51, 7.54, 22.57], [-6.51, 3.67, 22.55], [-9.2, 3.84, 23.06], [-6.82, 0.06, 23.08], [-5.33, 5.68, 23.97], [-8.01, 5.65, 24.31], [-8.07, 1.95, 24.12], [-10.52, 0.01, 24.02], [-5.46, 3.79, 24.0], [-10.67, 1.87, 24.07], [-6.83, 3.8, 25.14], [-9.11, 0.03, 25.22], [-5.35, 1.32, 50.57], [-0.02, 6.24, 50.56], [-2.39, 3.21, 49.85], [-7.74, 4.35, 49.85], [-7.87, 7.38, 49.59], [-2.51, 0.18, 49.6], [-5.11, 3.54, 48.55], [-10.45, 4.02, 48.55], [-10.45, 1.08, 48.44], [-5.12, 6.48, 48.44], [-7.15, 1.83, 47.22], [-1.82, 5.72, 47.22], [-3.21, 1.72, 46.77], [-8.56, 5.84, 46.76], [-10.6, 3.06, 45.65], [-5.26, 4.49, 45.65], [-5.49, 7.55, 45.45], [-0.12, 0.01, 45.45], [-2.59, 3.79, 44.35], [-7.93, 3.78, 44.35], [-8.14, 0.73, 44.15], [-2.82, 6.85, 44.15], [-4.9, 2.03, 43.08], [-10.25, 5.54, 43.09], [-0.78, 1.76, 42.52], [-6.12, 5.8, 42.51], [-8.21, 3.06, 41.45], [-2.87, 4.49, 41.45], [-3.1, 7.55, 41.25], [-8.42, 0.01, 41.26], [-0.21, 3.79, 40.15], [-5.55, 3.78, 40.15], [-5.76, 0.73, 39.95], [-0.44, 6.85, 39.95], [-2.51, 2.03, 38.89], [-7.87, 5.54, 38.89], [-9.08, 1.76, 38.32], [-3.74, 5.8, 38.32], [-5.83, 3.06, 37.25], [-0.49, 4.49, 37.25], [-0.72, 7.55, 37.05], [-6.04, 0.01, 37.06], [-8.51, 3.79, 35.95], [-3.16, 3.78, 35.95], [-3.37, 0.73, 35.75], [-8.73, 6.85, 35.75], [-0.13, 2.03, 34.69], [-5.49, 5.54, 34.69], [-6.69, 1.76, 34.12], [-1.35, 5.8, 34.12], [-3.45, 3.06, 33.05], [-8.79, 4.49, 33.05], [-9.02, 7.55, 32.86], [-3.65, 0.01, 32.86], [-6.12, 3.79, 31.75], [-0.78, 3.78, 31.75], [-0.96, 0.71, 31.55], [-6.31, 6.85, 31.55], [-8.34, 2.06, 30.38], [-3.02, 5.5, 30.38], [-4.38, 1.96, 29.98], [-9.72, 5.61, 29.98], [-1.09, 2.74, 28.65], [-6.45, 4.84, 28.64], [-6.41, 0.2, 28.73], [-1.09, 7.36, 28.72], [-3.67, 3.96, 27.51], [-9.0, 3.61, 27.5], [-9.13, 0.54, 27.37], [-3.81, 7.02, 27.37], [-5.93, 2.36, 26.65], [-0.57, 5.23, 26.63]], "relaxed_positions_A": [[-3.68, 3.76, 7.03], [-1.68, 0.02, 7.04], [-10.69, 5.67, 7.94], [-2.69, 5.67, 7.96], [-2.68, 1.89, 8.0], [-0.23, 7.54, 8.13], [-10.48, 3.8, 8.13], [-10.68, 1.89, 8.06], [-1.45, 3.82, 9.14], [-3.92, 7.51, 9.15], [-1.21, 7.5, 9.64], [-4.16, 3.83, 9.64], [-2.67, 1.89, 10.62], [-10.68, 1.89, 10.73], [-10.69, 5.67, 10.75], [-2.68, 3.77, 10.72], [-2.67, 0.01, 10.72], [-2.69, 5.67, 10.81], [-4.12, 0.08, 11.94], [-1.23, 3.7, 11.94], [-3.88, 3.69, 12.21], [-1.47, 0.09, 12.21], [-0.02, 5.67, 13.25], [-2.68, 5.67, 13.4], [-2.67, 1.89, 13.4], [-0.02, 7.56, 13.4], [-0.01, 3.78, 13.4], [-0.01, 1.89, 13.55], [-1.42, 3.89, 14.66], [-3.95, 7.45, 14.66], [-1.28, 7.45, 14.81], [-4.09, 3.89, 14.81], [-2.67, 1.89, 15.93], [-0.01, 1.89, 16.08], [-0.02, 5.67, 16.08], [-2.68, 3.78, 16.08], [-2.69, 7.56, 16.08], [-2.68, 5.67, 16.23], [-4.08, 0.11, 17.34], [-1.27, 3.67, 17.34], [-3.94, 3.67, 17.49], [-1.41, 0.11, 17.49], [-0.02, 5.67, 18.6], [-2.68, 5.67, 18.75], [-2.67, 1.89, 18.75], [-0.02, 7.56, 18.75], [-0.01, 3.78, 18.75], [-0.01, 1.89, 18.9], [-1.48, 3.88, 19.95], [-3.9, 7.47, 19.96], [-1.23, 7.46, 20.24], [-4.13, 3.85, 20.23], [-2.64, 1.89, 21.3], [-0.03, 1.88, 21.41], [-10.67, 5.67, 21.43], [-2.66, 3.77, 21.44], [-2.67, 0.0, 21.46], [-2.73, 5.66, 21.56], [-4.15, 0.1, 22.55], [-1.15, 3.78, 22.52], [-3.84, 3.64, 23.04], [-1.51, 7.58, 23.05], [-0.02, 5.7, 24.2], [-2.73, 5.62, 24.1], [-2.66, 1.92, 24.49], [-5.18, 0.01, 24.01], [-0.11, 3.74, 24.01], [-5.36, 1.85, 24.33], [-1.49, 3.82, 25.13], [-3.81, 7.47, 25.21], [-9.02, 3.76, 7.03], [-7.02, 0.02, 7.04], [-5.35, 5.67, 7.94], [-8.03, 5.67, 7.96], [-8.02, 1.89, 8.0], [-5.57, 7.54, 8.13], [-5.14, 3.8, 8.13], [-5.34, 1.89, 8.06], [-6.79, 3.82, 9.14], [-9.26, 7.51, 9.15], [-6.55, 7.5, 9.64], [-9.5, 3.83, 9.64], [-8.01, 1.89, 10.62], [-5.34, 1.89, 10.73], [-5.35, 5.67, 10.75], [-8.02, 3.77, 10.72], [-8.01, 0.01, 10.72], [-8.03, 5.67, 10.81], [-9.46, 0.08, 11.94], [-6.57, 3.7, 11.94], [-9.22, 3.69, 12.21], [-6.81, 0.09, 12.21], [-5.35, 5.67, 13.25], [-8.02, 5.67, 13.4], [-8.01, 1.89, 13.4], [-5.36, 7.56, 13.4], [-5.35, 3.78, 13.4], [-5.34, 1.89, 13.55], [-6.76, 3.89, 14.66], [-9.29, 7.45, 14.66], [-6.62, 7.45, 14.81], [-9.43, 3.89, 14.81], [-8.01, 1.89, 15.93], [-5.34, 1.89, 16.08], [-5.35, 5.67, 16.08], [-8.02, 3.78, 16.08], [-8.03, 7.56, 16.08], [-8.02, 5.67, 16.23], [-9.42, 0.11, 17.34], [-6.61, 3.67, 17.34], [-9.28, 3.67, 17.49], [-6.75, 0.11, 17.49], [-5.35, 5.67, 18.6], [-8.02, 5.67, 18.75], [-8.01, 1.89, 18.75], [-5.36, 7.56, 18.75], [-5.35, 3.78, 18.75], [-5.34, 1.89, 18.9], [-6.82, 3.85, 19.95], [-9.23, 7.47, 19.96], [-6.58, 7.5, 20.23], [-9.47, 3.86, 20.23], [-8.05, 1.89, 21.38], [-5.32, 1.89, 21.4], [-5.37, 5.68, 21.41], [-7.99, 3.8, 21.44], [-8.03, 7.54, 21.46], [-7.98, 5.67, 21.53], [-9.52, 7.57, 22.54], [-6.49, 3.68, 22.52], [-9.19, 3.82, 23.03], [-6.82, 0.07, 23.05], [-5.34, 5.67, 23.95], [-8.01, 5.64, 24.37], [-8.07, 1.94, 24.11], [-10.53, 0.02, 24.01], [-5.45, 3.78, 24.01], [-10.68, 1.88, 24.05], [-6.84, 3.78, 25.12], [-9.13, 0.04, 25.2], [-5.34, 1.31, 50.49], [-0.01, 6.23, 50.48], [-2.38, 3.2, 49.77], [-7.73, 4.34, 49.77], [-7.87, 7.37, 49.51], [-2.51, 0.17, 49.52], [-5.1, 3.53, 48.47], [-10.45, 4.01, 48.47], [-10.44, 1.07, 48.36], [-5.12, 6.47, 48.36], [-7.14, 1.83, 47.14], [-1.81, 5.71, 47.14], [-3.21, 1.71, 46.69], [-8.55, 5.83, 46.68], [-10.59, 3.05, 45.57], [-5.25, 4.49, 45.57], [-5.48, 7.55, 45.37], [-0.12, 0.0, 45.37], [-2.59, 3.78, 44.27], [-7.92, 3.77, 44.27], [-8.13, 0.72, 44.07], [-2.81, 6.85, 44.07], [-4.89, 2.02, 43.0], [-10.24, 5.54, 43.01], [-0.77, 1.75, 42.44], [-6.11, 5.79, 42.43], [-8.21, 3.05, 41.37], [-2.87, 4.49, 41.37], [-3.1, 7.55, 41.17], [-8.41, 0.0, 41.17], [-0.2, 3.78, 40.07], [-5.54, 3.77, 40.07], [-5.75, 0.72, 39.87], [-0.43, 6.85, 39.87], [-2.51, 2.02, 38.81], [-7.86, 5.54, 38.81], [-9.07, 1.75, 38.24], [-3.73, 5.79, 38.24], [-5.82, 3.05, 37.17], [-0.48, 4.49, 37.17], [-0.71, 7.55, 36.97], [-6.03, 0.0, 36.98], [-8.5, 3.78, 35.87], [-3.16, 3.77, 35.87], [-3.37, 0.72, 35.67], [-8.73, 6.85, 35.67], [-0.12, 2.02, 34.61], [-5.48, 5.54, 34.61], [-6.69, 1.75, 34.04], [-1.35, 5.79, 34.04], [-3.44, 3.05, 32.97], [-8.78, 4.49, 32.97], [-9.01, 7.55, 32.78], [-3.65, 0.0, 32.78], [-6.12, 3.78, 31.67], [-0.77, 3.77, 31.67], [-0.97, 0.71, 31.49], [-6.32, 6.84, 31.49], [-8.37, 2.06, 30.36], [-3.04, 5.49, 30.36], [-4.39, 1.89, 29.93], [-9.73, 5.67, 29.94], [-1.13, 2.76, 28.65], [-6.48, 4.8, 28.65], [-6.49, 0.16, 28.64], [-1.17, 7.39, 28.63], [-3.7, 3.92, 27.47], [-9.04, 3.62, 27.47], [-9.19, 0.57, 27.34], [-3.87, 6.97, 27.35], [-5.98, 2.36, 26.66], [-0.62, 5.22, 26.66]], "largest_force_eV_per_A": 0.024}, "notes_on_the_results": {"known_limit": "An outer plane is only partly filled on LaAlO₃(11-20) (which keeps O₂ of a plane of O₄). Such a face's bare levels may be far from a real surface's, and so may the line-up where the crystals hardly bond. The comparison with measurements didn't count these among its partly filled polar planes. Where a line on other endings gives only their values, their warnings weren't printed. Such an ending may have a field, charge in its bands, next to no gap or rearranged atoms, as about half of those in a test of junctions did."}, "run_times": ["structure search with the learned potential PET-MAD and D3 (212 atoms): 870 s on 16 vCPUs (AMD EPYC).", "r²SCAN+rVV10 potentials and edges of a bulk crystal in our DFT code, 2 runs (10 to 12 atoms): 6 to 9 s each on 16 vCPUs (AMD EPYC, Intel Xeon).", "HSE06 band edges of a bulk crystal in our DFT code, 2 runs (10 to 12 atoms): 6 to 10 s each on 16 vCPUs (AMD EPYC).", "r²SCAN+rVV10 relaxation of a slab in our DFT code, 7 runs (72 to 212 atoms): 68 to 1,092 s each on 16 vCPUs (AMD EPYC, Intel Xeon).", "r²SCAN+rVV10 single point of a slab in our DFT code, 7 runs (72 to 212 atoms): 65 to 526 s each on 16 vCPUs (AMD EPYC, Intel Xeon)."]}